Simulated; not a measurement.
{"formula": "GeH2At2", "space_group": "C2/m", "property": "band gap", "method": {"name": "HSE06, without phonons or spin–orbit coupling, but for the values that name the coupling", "program": "dft", "known_error": "We have no test against measurement on compounds of Po or At, and in our tests on 56 of Tl, Pb or Bi, HSE06 without spin–orbit coupling missed the measured gap by 0.5 eV on average, and was usually too wide."}, "notes": ["HSE06's band edges were sought on its k-mesh, at points where the ground state's bands lie at or near their edges, and where its own levels pointed to a narrower gap. So a place that symmetry doesn't fix is usually taken from those bands, and is only rough.", "The change that spin–orbit coupling makes to the gap is from HSE06 made self-consistent with it.", "In our tests on 16 gaps under 4 eV, HSE06 with the coupling was 0.2 eV narrower than measured on average, and it can be 1 eV narrower in an ionic crystal.", "Coordinates of k are in the reciprocal axes of the conventional cell.", "The remaining notes are on the crystal's structure and ground state.", "Nearly all the compounds of At from which the hull is built are copies of like elements' compounds, so a missing competing phase is likelier than usual.", "Spin–orbit coupling, left out unless a result names it, is strong in At. In our r²SCAN tests it raised four astatides' formation energies by 0.2 eV per At atom, lowered KAtF₄'s by as much, and narrowed the astatides' gaps by up to 0.9 eV."], "structure": {"cell": {"a": 7.463, "b": 4.308, "c": 9.141, "beta": 89.99}, "sites": [["Ge", "2a", 0, 0, 0], ["H", "4i", 0.0032, 0, 0.4593], ["At", "4i", 0.3334, 0, 0.8012]], "relaxed_in": "r²SCAN+rVV10", "starting_structure": "a guess, made by putting other elements into another crystal's structure, with its cell estimated from like compounds, by learned potentials and a fit to DFT's volumes"}, "values": {"band_gap_eV": 2.08, "gap_type": "indirect", "valence_top_at": "near k = (0.29, 0.1, −0.47)", "conduction_bottom_at": "Γ", "least_direct_gap_eV": 2.55, "least_direct_gap_at": "near k = (0.06, 0.03, 0)", "band_gap_with_spin_orbit_eV": 1.51, "least_direct_gap_with_spin_orbit_eV": 1.81}, "ground_state": {"method": "r²SCAN+rVV10", "program": "dft", "energy_above_hull_meV_per_atom": 25, "band_gap_eV": 1.76, "band_gap_with_spin_orbit_eV": 1.28, "magnetic_order": "none"}, "notes_on_the_results": {"notes": ["The remaining notes are on the crystal's structure and ground state.", "The crystal's structure is within 0.1 Å of space group P-3m1."]}, "run_times": {"this_property": ["HSE06 single point with band energies, 2 runs (5 atoms): 9 s (30 k-points, bands at 3 k-points) and 28 s (81 k-points, bands at 4 k-points) on 16 vCPUs.", "HSE06+SOC single point with band energies (5 atoms, 30 k-points, bands at 3 k-points): 96 s on 16 vCPUs (Intel Xeon).", "Together these used 35 vCPU-minutes."]}}